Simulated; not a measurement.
{"reaction": "TiCpCl3 + HCl → TiCl4 + CpH", "what": "Protolysis in the gas: the Cl of HCl takes the place of Cp on Ti, and that leaves with its H.", "abbreviations": {"CpH": "cyclopentadiene, C5H6", "Cp": "cyclopentadienyl, C5H5"}, "about": "One reaction of two uncharged molecules in the gas. The first is a precursor for atomic layer or chemical vapour deposition, a fragment of one or the product of its earlier exchanges, and the other a co-reactant, etchant, by-product or radical that it may meet. Such reactions run where doses overlap, and are only analogues of those on a surface. The reaction was listed by rule, so the same pair may react faster in another way, and its molecules may never have been made. Each is taken as a monomer, though some, such as BH3 and many of Al's, dimerise. Formulas show which atoms are joined, and no multiple bonds.", "method": {"program": "PySCF 2.15.1, in Gaussian basis sets with density fitting. Elements beyond Kr have scalar-relativistic core potentials, and lighter ones no relativity.", "search": "The learned potential OrbMol-v2 searched each molecule's shapes, conformers and spins. It sought the path from random guesses with the bonds half made, and by drawing the free molecules together, and followed each saddle down on both sides. Isomers of one complex are taken to interconvert freely.", "structures": "The lowest few forms of each molecule and the lowest path's saddles were relaxed in ωB97X-D3(BJ), in def2-TZVP with def2-SVP on C and H. So were that path's intermediates, and the reactants' complex and the deepest one where the potential binds them by over 34 kJ/mol, in one whole spin. That functional also gave the harmonic vibrations (by finite differences), the dipoles, the Mayer bond orders and the Hirshfeld charges, whose free atoms are spherical, spin-restricted Hartree–Fock ones.", "energies": "Single points on those structures in def2-TZVPD, with no counterpoise correction. ωB97M-V is the main method, and each molecule has the spin that is lowest in it. Open shells are unrestricted, and so is a singlet saddle, pair's complex or molecule with a partly filled d shell, where ωB97X-D3(BJ) finds that lower. Those states were tested for stability only in that functional, from which the others start. The d⁰ molecules of Cr, Ru and Os were tested too, unless a doubt says otherwise, but are taken as open shells only where all four functionals prefer that by 8 kJ/mol or more, since exact exchange favours it. Other singlet molecules are restricted and untested. r²SCAN has no exact exchange, and usually puts barriers too low. Spin–orbit coupling is left out, but for the levels of free O, OH and halogen atoms, which are from separate first-order PBE0 runs in our DFT code.", "CCSD(T)": "On restricted Hartree–Fock orbitals with a frozen core, in def2-TZVPP, plus MP2's change on going to def2-QZVPP. It isn't extrapolated to a complete basis. Transition metals' outer s and p shells, and the d shells of Ga to Br and In to I, are correlated in these valence bases with no counterpoise correction, which overbinds their saddles and complexes (by up to 26 kJ/mol, or 39%, in a few tests in MP2).", "thermal_terms": "Ideal gases at 1 bar, of rigid rotors with unscaled harmonic vibrations, each in one conformer. The entropy of modes under about 100 cm⁻¹ is damped by Grimme's formula. All the methods share these terms.", "rates": "Transition-state theory from the free reactants over each saddle, with Eckart's tunnelling. That is in series with their meeting, as hard spheres 5 Å across, and with the products' parting, by detailed balance with such a meeting (or for a single product, with its falling apart at kT/h). They're forward rates, in the limit of high pressure, with any complex in a steady state. An error of 10 kJ/mol changes one eightfold at 300 °C. The shared entropies' error can be tenfold too, and isn't in the spread."}, "known_errors": ["Against measurements on small molecules, ωB97M-V missed three of our five marks. Its reaction enthalpies are off by 7 kJ/mol on average (8%) in 27 cases with no transition metal, which passed, and by 20 (24%) in 14 with one, which missed. Its 16 rates of abstraction are off threefold on average, which passed. Its 12 other rates are off twentyfold, and their changes between like cases by 106%, which missed. The worst are its only two of transition metals: Ti(NMe2)4 with NH3 is ten million times too slow, for no known reason, and Fe(CO)4 with H2, which changes spin, 20,000 times too fast. Its 20 activation energies are off by 7 kJ/mol (42%), which missed. In that order CCSD(T), which lacks that Ti case, is off by 6%, 16%, elevenfold, eightfold and 21%. Four more cases have no calculated rate. Nearly all the rates are of silanes and germanes, and none is of Mo, W, Ru, Rh or Ir, nor of an exchange between centres, a silylation, an addition to an oxo or a transfer of O.", "In 47 random cases with a rate, most of them small, a separate search from other random starts gave one over ten times higher in 1 (2%), by 300,000 times, and over ten times lower in 2.", "DFT refines only the potential's lowest saddle for a stage, unless that fails. "], "molecules": {"TiCpCl3": {"spin": "singlet", "reacting_bonds": ["Ti–C 2.32 Å, order 0.43; summed over that group's 5 donor atoms, 2.13"], "dipole_D": 4.82, "symmetry_number": 1}, "HCl": {"spin": "singlet", "reacting_bonds": ["H–Cl 1.28 Å, order 0.99"], "dipole_D": 1.26, "symmetry_number": 1}, "TiCl4": {"spin": "singlet", "reacting_bonds": ["Ti–Cl 2.16 Å, order 1.20"], "dipole_D": 0.0, "symmetry_number": 12}, "CpH": {"spin": "singlet", "reacting_bonds": ["H–C 1.11 Å, order 0.92"], "dipole_D": 0.49, "symmetry_number": 2}}, "reaction_enthalpy_at_298_K_kJ_mol": {"ωB97M-V": 34.5, "PW6B95-D3(BJ)": 38.4, "PBE0-D3(BJ)": 31.4, "r²SCAN-D4": 18.2, "CCSD(T)": 38.9, "range": "20.7 kJ/mol, 64% of their mean size", "signs": "agree"}, "of_which_zero_point_kJ_mol": 5.5, "reaction_entropy_at_298_K_J_mol_K": 11.2, "ωB97M-V_reaction_free_energy_at_1_bar_kJ_mol": {"100 °C": 30.2, "200 °C": 29.1, "300 °C": 28.2, "400 °C": 27.4}, "paths": [{"whole_spin": "singlet", "tries": 128, "path": "The lowest found. A lower one may exist.", "stages": [{"saddle_between": "the reactants' complex and the products' complex, by descents on the potential, whose saddle is like this one", "imaginary_mode_cm-1": "926i", "enthalpy_over_the_free_reactants_at_298_K_kJ_mol": {"ωB97M-V": 154.7, "PW6B95-D3(BJ)": 144.5, "PBE0-D3(BJ)": 128.3, "r²SCAN-D4": 113.6, "CCSD(T)": 155.6, "range": "42.0 kJ/mol, 30% of their mean size", "signs": "agree"}, "of_which_zero_point_kJ_mol": -8.2, "entropy_at_298_K_J_mol_K": -155.0, "parting": ["Ti–C 2.42 Å, order 0.40; summed over that group's 5 donor atoms, 0.99", "H–Cl 1.50 Å, order 0.53"], "forming": ["Ti–Cl 2.49 Å, order 0.62", "H–C 1.47 Å, order 0.34"], "charge_on_the_first_reactants_atoms_e": -0.03, "structure_Å": "Ti 0.00 0.00 0.00; C -2.85 0.61 1.48; H -3.80 0.48 0.96; C -1.76 1.33 0.99; H -1.78 2.00 0.13; C -0.68 1.23 1.97; H 0.25 1.80 1.97; C -1.15 0.44 3.02; H -0.57 0.15 3.90; C -2.47 0.00 2.72; H -3.15 -0.52 3.40; Cl -0.77 -0.67 -1.92; Cl 1.89 -0.94 0.51; Cl 0.83 1.92 -0.70; Cl -1.12 -1.99 1.01; H -1.89 -1.10 1.95"}]}], "rates": {"°C": [100, 200, 300, 400], "log10_rate_constant_cm3_per_molecule_and_s": {"ωB97M-V": [-35.9, -31.3, -28.3, -26.1], "PW6B95-D3(BJ)": [-34.5, -30.2, -27.3, -25.3], "PBE0-D3(BJ)": [-32.3, -28.4, -25.9, -24.0], "r²SCAN-D4": [-30.2, -26.8, -24.5, -22.9], "CCSD(T)": [-36.1, -31.4, -28.3, -26.1], "range": [5.9, 4.6, 3.8, 3.2]}, "ωB97M-V_log10_chance_per_collision": [-26.5, -22.0, -18.9, -16.8], "ωB97M-V_limited_at_300_°C_by": "a saddle", "ωB97M-V_tunnelling_factor_at_the_highest_saddle": [1.8, 1.4, 1.3, 1.2]}, "run_times": ["search over shapes, conformers and spins, with the learned potential OrbMol-v2, 4 runs (2 to 14 atoms): 10 to 53 s each on 4 vCPUs (AMD EPYC, Intel Xeon).", "ωB97X-D3(BJ) relaxations and vibrations, and single points in four functionals, in PySCF, 2 runs (5 to 14 atoms): 186 to 940 s each on 8 vCPUs (AMD EPYC).", "ωB97X-D3(BJ) relaxations and vibrations, and single points in four functionals, in PySCF, 2 runs (2 to 11 atoms): 8 to 154 s each on 4 vCPUs (AMD EPYC).", "search for a reaction's path, with the learned potential OrbMol-v2, 2 runs (16 atoms): 374 to 464 s each on 16 vCPUs (AMD EPYC, Intel Xeon).", "ωB97X-D3(BJ) saddle search and vibrations, and single points in four functionals, in PySCF (16 atoms): 1,871 s on 8 vCPUs (AMD EPYC).", "CCSD(T) in a triple-zeta basis, and MP2 in that and a quadruple-zeta one, in PySCF, 2 runs (14 to 16 atoms): 2,905 to 8,686 s each on 32 vCPUs (AMD EPYC).", "CCSD(T) in a triple-zeta basis, and MP2 in that and a quadruple-zeta one, in PySCF (2 atoms): 4 s on 4 vCPUs (AMD EPYC).", "CCSD(T) in a triple-zeta basis, and MP2 in that and a quadruple-zeta one, in PySCF, 2 runs (5 to 11 atoms): 295 to 423 s each on 8 vCPUs (AMD EPYC)."]}